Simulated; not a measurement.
{"formula": "La2MnIn8", "space_group": "P4/mmm", "property": "altermagnetism and spin splitting", "method": {"name": "r²SCAN", "program": "dft", "known_error": "Its classing of a given order agreed with a second analysis for all 137 antiferromagnets in our tests, so it is as sure as the calculated order and structure."}, "notes": ["The remaining notes are on the crystal's structure and ground state.", "r²SCAN can give a metal moments that are too large, or that the real one lacks, and can choose the wrong order."], "structure": {"cell": {"a": 4.792, "c": 12.436}, "sites": [["La", "2g", 0, 0, 0.3077], ["Mn", "1a", 0, 0, 0], ["In", "2e", 0, 0.5, 0.5], ["In", "2h", 0.5, 0.5, 0.3092], ["In", "4i", 0, 0.5, 0.122]], "relaxed_in": "r²SCAN", "starting_structure": "a guess, made by putting other elements into a known structure and scaling its cell"}, "values": {"is_altermagnet": false, "largest_spin_moment_within_a_sphere_μB": 3.84}, "ground_state": {"method": "r²SCAN", "program": "dft", "energy_above_hull_meV_per_atom": 0, "magnetic_order": "antiferromagnetic"}, "notes_on_the_results": {"notes": ["In the calculated order, spins are parallel out to 10.72 Å, and opposed in all of the Mn–Mn pairs at 12.44 Å and in all at 13.33 Å. The real crystal's pattern can be another.", "It isn't an altermagnet, since a translation takes one spin's atoms to the other's, which makes the two spins' bands the same at every k-point. None of the orders that were searched is one."]}}